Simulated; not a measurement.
{"formula": "La2Pd6Sb3", "space_group": "P-62m", "property": "orbital make-up of the electronic states", "method": {"name": "r²SCAN, with Löwdin's projections of the states", "program": "our DFT code", "known_error": "In our tests on 61 crystals, our DFT code and VASP agreed within 0.05 eV on a centre and 1 point on a share nine times in ten, but another choice of orbitals often changes a share by 10 to 60% of itself, and typically moves a centre by 0.1 eV, or by 0.3 for an early metal's d and 0.7 for a metal's p."}, "notes": ["Our DFT code projects the states on free atoms' orbitals, made orthogonal by Löwdin's method, and our own script averages over energy, so counts and shares are approximate.", "A shell's centre is the mean energy of the middle 80% of its filled states, over all its element's atoms, and its marks are the means around their 10% and 90% points. Its count includes its share of the bonds, so a formally empty shell has one too.", "Energies are from the Fermi level, and states are counted down to −12 eV, or −17 for La 5d, Sb 5s and Sb 5p. A shell may have gaps between its marks, so its centre is a mean and needn't be a level. Weight in a distant band can pull a mark far out, and the centre too.", "Densities of states are of both spins, and are converged to about 5%, except beside narrow peaks and in dips. Those at the Fermi level are averaged over about 0.1 eV, so beside a steep edge they take in its tail.", "The rest of the states lies in shells that aren't named, such as most elements' outer s, or in no orbital, as between the atoms. Most metals' empty p shells aren't projected on, so their neighbours' counts and shares take in part of that weight.", "The d shell of La is wide enough to take in part of the neighbours' states, so its weight in the filled states and at the Fermi level can be too high.", "The f shell of La is empty in the free atom, so its count is mixed in from other states, and its weight in the filled states and at the Fermi level depends much on the projection.", "These states are calculated without spin–orbit coupling, which would split Sb 5p."], "values": {"filled_shells": {"La 5d": {"electrons_per_atom": 2.1, "centre_eV": -2.75, "lower_mark_eV": null, "upper_mark_eV": -0.5}, "La 4f": {"electrons_per_atom": 0.2, "centre_eV": -2.11, "lower_mark_eV": -4.9, "upper_mark_eV": -0.4}, "Pd 4d": {"electrons_per_atom": 9.4, "centre_eV": -3.1, "lower_mark_eV": -4.7, "upper_mark_eV": -1.6}, "Sb 5s": {"electrons_per_atom": 1.5, "centre_eV": -10.35, "lower_mark_eV": -10.9, "upper_mark_eV": -5.6}, "Sb 5p": {"electrons_per_atom": 3.4, "centre_eV": -3.77, "lower_mark_eV": -5.4, "upper_mark_eV": -0.9}}, "states_at_the_fermi_level_per_eV_per_atom": 0.35, "mean_states_per_eV_per_atom_in_ranges_from_the_fermi_level": {"−1.5 to 0 eV": 0.52, "−0.3 to 0 eV": 0.31, "0 to 0.3 eV": 0.5, "0 to 1.5 eV": 0.54}, "shares_at_the_fermi_level_percent": {"Pd 4d": 34, "La 5d": 24, "Sb 5p": 23, "La 4f": 3, "Sb 5s": 2, "the rest": 14}, "states_at_the_fermi_level_per_eV_per_atom_of_its_element": {"La 5d": 0.46, "La 4f": 0.058, "Pd 4d": 0.22, "Sb 5s": 0.025, "Sb 5p": 0.3}}, "structure": {"cell": {"a": 7.793, "c": 4.557}, "sites": [["La", "2c", "1/3", "2/3", 0], ["Pd", "3f", 0.2018, 0, 0], ["Pd", "3g", 0.7019, 0, 0.5], ["Sb", "3g", 0.3671, 0, 0.5]], "relaxed_in": "r²SCAN", "starting_structure": "a guess, made by putting other elements into a known structure and scaling its cell"}, "ground_state": {"method": "r²SCAN", "program": "our DFT code", "energy_above_hull_meV_per_atom": 76, "magnetic_order": "none"}, "notes_on_the_results": {"notes": ["Part of La 5d lies far down, among the s bands, which pull its lower mark down to −7.3 eV, so that isn't given as a value.", "Within 1.5 eV of the Fermi level the density of states, per eV and atom and averaged over about 0.1 eV, is highest (0.94) at the lower end of that range. Within 1.5 eV of the Fermi level it is lowest (0.25) at the upper end of that range."]}, "run_times": {"this_property": ["Our DFT code, r²SCAN single point with density of states (11 atoms, 288 k-points, 1,500-point k-mesh for the density of states): 24 s on 16 vCPUs (AMD EPYC)."]}}